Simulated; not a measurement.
{"material": "SiC₂N₄(100) on ZrN(100)", "what": "A dielectric film's permittivity, and the inverse capacitance of its ideal interface, calculated in r²SCAN+rVV10", "method": "The two crystals were to be joined by the learned potential PET-MAD, and then relaxed and gated in r²SCAN+rVV10.", "no_value": "The search with the learned potential PET-MAD found no abrupt interface. In its best placings, atoms crossed it, moved far, formed molecules or collapsed together.", "bulk_crystal": {"method": "The dielectric response of the film's bulk crystal in r²SCAN+rVV10, along the film's normal, at 0 K and in a fixed cell", "program": "dft", "known_error": "Against measurements, the electronic value was 5% too high on average (41 crystals). The static one was a median of 5% off (43), but up to 60% too high where a mode is soft, and over three times too high in rutile.", "why_null": "The crystal has an unstable mode at 0 K, and so no static permittivity.", "pressure_at_this_lattice_GPa": -0.1, "static_permittivity": null, "electronic_permittivity": 2.49}, "run_times": ["structure search with the learned potential PET-MAD and D3, with no result: 275 s on 16 vCPUs (AMD EPYC).", "r²SCAN+rVV10 dielectric response of the bulk crystal (14 atoms): 50 s on 16 vCPUs (AMD EPYC)."]}